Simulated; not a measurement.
{"series": "Adsorption of SiPh(OMe)3 on Si(100)", "what_changes": "how the surface is ended", "about": "These values are gathered from the members' own records, and the series may have further members that aren't given here. A pair of members is compared in the methods that have both. The methods disagree on it if two put it in opposite orders, each by more than any stated margin, and it's otherwise too close to tell if one is within that margin. Signs are counted likewise. A percentage is null where the mean size is within the margin. Agreement between methods doesn't show that they're right.", "quantities": [{"quantity": "adsorption energy, in eV", "methods_and_checks": ["Plane-wave PAW DFT, with one adsorbate in a periodic slab's cell. A learned potential proposed the poses, r²SCAN+rVV10 relaxed the best, and the other functionals took its lowest structure, which they relaxed again on metals and left as it was elsewhere, so another form may be lower in them. Each value is for the lowest structure found in which the adsorbate stays whole, counted from the clean slab and the free adsorbate, and is negative for binding. A member that reacted in every start, or in effect in its lowest structure, is missing. Reactions weren't searched for and no barrier was calculated, so a member with no remark on a lower product may be only metastable too. Members can also differ in their cell, as each one's coverage shows, and unlike surfaces in their slab's thickness and in how fully they're ended."], "members": [{"member": "Si(100)-(2×1), with one Cl on each dimer atom", "note": "0.4 per nm²; no bond to the surface; its class is unchecked against measurements", "r²SCAN+rVV10": -0.56, "rev-vdW-DF2": -0.52, "RPBE-D3": -0.5, "HSE06-D3": -0.62, "ωB97M-V": -0.64}, {"member": "Si(100)-(2×1), with one H on each dimer atom", "note": "0.4 per nm²; no bond to the surface; its class is unchecked against measurements", "r²SCAN+rVV10": -0.51, "rev-vdW-DF2": -0.52, "RPBE-D3": -0.51, "HSE06-D3": -0.68, "ωB97M-V": -0.64}, {"member": "Si(100)-(2×1), with one OH and one H on each dimer, and every OH on the same side of the row", "note": "0.4 per nm²; hydrogen-bonded; counted from a metastable form of the clean slab; its class is unchecked against measurements", "r²SCAN+rVV10": -0.91, "rev-vdW-DF2": -0.87, "RPBE-D3": -0.83, "HSE06-D3": -0.99, "ωB97M-V": -0.95}], "agreement": {"margin": 0.05, "all methods": {"on_each_member's_sign": {"agree": 3, "disagree": 0}, "on_each_pair's_order": {"agree": 2, "disagree": 0, "too_close_to_tell": 1}}, "rev-vdW-DF2 against r²SCAN+rVV10": {"on_each_member's_sign": {"agree": 3, "disagree": 0}, "on_each_pair's_order": {"agree": 2, "disagree": 0, "too_close_to_tell": 1}, "mean_difference": 0.0233, "mean_absolute_difference_as_percent_of_the_mean_size": 4.5, "mean_absolute_difference_in_changes_between_members_as_percent_of_their_mean_size": 12.5}, "RPBE-D3 against r²SCAN+rVV10": {"on_each_member's_sign": {"agree": 3, "disagree": 0}, "on_each_pair's_order": {"agree": 2, "disagree": 0, "too_close_to_tell": 1}, "mean_difference": 0.0467, "mean_absolute_difference_as_percent_of_the_mean_size": 7.1, "mean_absolute_difference_in_changes_between_members_as_percent_of_their_mean_size": 20.0}, "HSE06-D3 against r²SCAN+rVV10": {"on_each_member's_sign": {"agree": 3, "disagree": 0}, "on_each_pair's_order": {"agree": 2, "disagree": 0, "too_close_to_tell": 1}, "mean_difference": -0.103, "mean_absolute_difference_as_percent_of_the_mean_size": 15.7, "mean_absolute_difference_in_changes_between_members_as_percent_of_their_mean_size": 27.5}, "ωB97M-V against r²SCAN+rVV10": {"on_each_member's_sign": {"agree": 3, "disagree": 0}, "on_each_pair's_order": {"agree": 2, "disagree": 0, "too_close_to_tell": 1}, "mean_difference": -0.0833, "mean_absolute_difference_as_percent_of_the_mean_size": 12.6, "mean_absolute_difference_in_changes_between_members_as_percent_of_their_mean_size": 22.5}}}]}